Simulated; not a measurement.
{"series": "Whole layers on Cu(110)", "what_changes": "the metal", "about": "These values are gathered from the members' own records, and the series may have further members that aren't given here. A pair of members is compared in the methods that have both. The methods disagree on it if two put it in opposite orders, each by more than any stated margin, and it's otherwise too close to tell if one is within that margin. Signs are counted likewise. A percentage is null where the mean size is within the margin. Agreement between methods doesn't show that they're right.", "quantities": [{"quantity": "layer 1's energy per atom over the bulk metal, in eV", "methods_and_checks": ["Slab DFT in our DFT code, on pseudomorphic layers in the face's smallest cell, whose stacking r²SCAN+rVV10 chose and each method relaxed (VASP's values are single points). A negative first layer wets. This method missed our own mark against measurements. In r²SCAN+rVV10 the first layer's sign gave the observed growth in 29 of 35 pairs, and wrongly said 'wets' in 1 and 'does not wet' in 5, while guessing that metals alone are wetted gets 29. Most of the latter misses are cobalt's. Real growth needn't be in equilibrium, and no nitride or carbide was among those pairs. On twelve of their own faces, metals' layers, which should be zero, were within 0.04 eV of it (about 1% of their cohesive energies). The smallest cell can hold a layer that isn't stable. "], "members": [{"member": "Co", "r²SCAN+rVV10": 0.68, "PBEsol": 0.98, "rev-vdW-DF2": 0.97, "RPBE": 0.91}, {"member": "Fe", "r²SCAN+rVV10": 0.74, "PBEsol": 0.89, "rev-vdW-DF2": 0.88, "RPBE": 0.81}, {"member": "Ir", "r²SCAN+rVV10": 1.09, "PBEsol": 1.12, "rev-vdW-DF2": 1.11, "RPBE": 1.06}, {"member": "Ni", "note": "Its own record lists doubts.", "r²SCAN+rVV10": 0.54, "PBEsol": 0.5, "rev-vdW-DF2": 0.49, "RPBE": 0.48}, {"member": "Os", "note": "Its own record lists doubts.", "r²SCAN+rVV10": 2.09, "PBEsol": 2.07, "rev-vdW-DF2": 2.07, "RPBE": 2.07}, {"member": "Pd", "note": "Its own record lists doubts.", "r²SCAN+rVV10": -0.13, "PBEsol": -0.1, "rev-vdW-DF2": -0.08, "RPBE": -0.17}, {"member": "Re", "r²SCAN+rVV10": 2.16, "PBEsol": 2.14, "rev-vdW-DF2": 2.17, "RPBE": 2.22}, {"member": "Rh", "r²SCAN+rVV10": 0.6, "PBEsol": 0.68, "rev-vdW-DF2": 0.69, "RPBE": 0.6}, {"member": "Ru", "r²SCAN+rVV10": 1.42, "PBEsol": 1.48, "rev-vdW-DF2": 1.48, "RPBE": 1.43}, {"member": "V", "note": "Its own record lists doubts.", "r²SCAN+rVV10": 0.85, "PBEsol": 1.11, "rev-vdW-DF2": 1.16, "RPBE": 1.13}, {"member": "Zn", "r²SCAN+rVV10": -0.53, "PBEsol": -0.52, "rev-vdW-DF2": -0.49, "RPBE": -0.43}], "agreement": {"margin": 0.04, "PBEsol against r²SCAN+rVV10": {"on_each_member's_sign": {"agree": 11, "disagree": 0}, "on_each_pair's_order": {"agree": 53, "disagree": 1, "too_close_to_tell": 1}, "mean_difference": 0.0764, "mean_absolute_difference_as_percent_of_the_mean_size": 9.2, "mean_absolute_difference_in_changes_between_members_as_percent_of_their_mean_size": 13.4}, "rev-vdW-DF2 against r²SCAN+rVV10": {"on_each_member's_sign": {"agree": 11, "disagree": 0}, "on_each_pair's_order": {"agree": 53, "disagree": 2}, "mean_difference": 0.0855, "mean_absolute_difference_as_percent_of_the_mean_size": 10.0, "mean_absolute_difference_in_changes_between_members_as_percent_of_their_mean_size": 13.7}, "RPBE against r²SCAN+rVV10": {"on_each_member's_sign": {"agree": 11, "disagree": 0}, "on_each_pair's_order": {"agree": 53, "disagree": 2}, "mean_difference": 0.0545, "mean_absolute_difference_as_percent_of_the_mean_size": 8.3, "mean_absolute_difference_in_changes_between_members_as_percent_of_their_mean_size": 13.1}}}, {"quantity": "layer 2's energy per atom over the bulk metal, in eV", "methods_and_checks": ["Slab DFT in our DFT code, on pseudomorphic layers in the face's smallest cell, whose stacking r²SCAN+rVV10 chose and each method relaxed (VASP's values are single points). A negative first layer wets. This method missed our own mark against measurements. In r²SCAN+rVV10 the first layer's sign gave the observed growth in 29 of 35 pairs, and wrongly said 'wets' in 1 and 'does not wet' in 5, while guessing that metals alone are wetted gets 29. Most of the latter misses are cobalt's. Real growth needn't be in equilibrium, and no nitride or carbide was among those pairs. On twelve of their own faces, metals' layers, which should be zero, were within 0.04 eV of it (about 1% of their cohesive energies). The smallest cell can hold a layer that isn't stable. "], "members": [{"member": "Co", "r²SCAN+rVV10": 0.01, "PBEsol": -0.15, "rev-vdW-DF2": -0.12, "RPBE": -0.11}, {"member": "Fe", "r²SCAN+rVV10": -0.08, "PBEsol": 0.02, "rev-vdW-DF2": 0.01, "RPBE": -0.04}, {"member": "Ir", "r²SCAN+rVV10": 0.11, "PBEsol": 0.07, "rev-vdW-DF2": 0.02, "RPBE": -0.15}, {"member": "Ni", "note": "Its own record lists doubts.", "r²SCAN+rVV10": -0.12, "PBEsol": -0.02, "rev-vdW-DF2": -0.01, "RPBE": -0.03}, {"member": "Os", "note": "Its own record lists doubts.", "r²SCAN+rVV10": -0.09, "PBEsol": -0.11, "rev-vdW-DF2": -0.21, "RPBE": -0.43}, {"member": "Pd", "note": "Its own record lists doubts.", "r²SCAN+rVV10": 0.22, "PBEsol": 0.18, "rev-vdW-DF2": 0.17, "RPBE": 0.14}, {"member": "Re", "r²SCAN+rVV10": -0.14, "PBEsol": -0.13, "rev-vdW-DF2": -0.24, "RPBE": -0.41}, {"member": "Rh", "r²SCAN+rVV10": 0.14, "PBEsol": 0.09, "rev-vdW-DF2": 0.08, "RPBE": 0.01}, {"member": "Ru", "r²SCAN+rVV10": -0.06, "PBEsol": -0.1, "rev-vdW-DF2": -0.14, "RPBE": -0.26}, {"member": "V", "note": "Its own record lists doubts.", "r²SCAN+rVV10": 0.03, "PBEsol": -0.09, "rev-vdW-DF2": -0.08, "RPBE": -0.03}, {"member": "Zn", "r²SCAN+rVV10": -0.01, "PBEsol": -0.01, "rev-vdW-DF2": -0.02, "RPBE": -0.01}], "agreement": {"margin": 0.04, "PBEsol against r²SCAN+rVV10": {"on_each_member's_sign": {"agree": 6, "disagree": 0, "too_close_to_tell": 5}, "on_each_pair's_order": {"agree": 30, "disagree": 6, "too_close_to_tell": 19}, "mean_difference": -0.0236, "mean_absolute_difference_as_percent_of_the_mean_size": 67.3, "mean_absolute_difference_in_changes_between_members_as_percent_of_their_mean_size": 66.0}, "rev-vdW-DF2 against r²SCAN+rVV10": {"on_each_member's_sign": {"agree": 5, "disagree": 0, "too_close_to_tell": 6}, "on_each_pair's_order": {"agree": 33, "disagree": 5, "too_close_to_tell": 17}, "mean_difference": -0.05, "mean_absolute_difference_as_percent_of_the_mean_size": 94.1, "mean_absolute_difference_in_changes_between_members_as_percent_of_their_mean_size": 66.2}, "RPBE against r²SCAN+rVV10": {"on_each_member's_sign": {"agree": 4, "disagree": 1, "too_close_to_tell": 6}, "on_each_pair's_order": {"agree": 29, "disagree": 7, "too_close_to_tell": 19}, "mean_difference": -0.121, "mean_absolute_difference_as_percent_of_the_mean_size": 157.4, "mean_absolute_difference_in_changes_between_members_as_percent_of_their_mean_size": 120.6}}}, {"quantity": "the first layer buried under the substrate's top one, over lying on it, in eV per atom", "methods_and_checks": ["Slab DFT in our DFT code, on pseudomorphic layers in the face's smallest cell, whose stacking r²SCAN+rVV10 chose and each method relaxed (VASP's values are single points). A negative first layer wets. This method missed our own mark against measurements. In r²SCAN+rVV10 the first layer's sign gave the observed growth in 29 of 35 pairs, and wrongly said 'wets' in 1 and 'does not wet' in 5, while guessing that metals alone are wetted gets 29. Most of the latter misses are cobalt's. Real growth needn't be in equilibrium, and no nitride or carbide was among those pairs. On twelve of their own faces, metals' layers, which should be zero, were within 0.04 eV of it (about 1% of their cohesive energies). The smallest cell can hold a layer that isn't stable. "], "members": [{"member": "Co", "r²SCAN+rVV10": -0.19, "PBEsol": -0.38, "rev-vdW-DF2": -0.36, "RPBE": -0.33}, {"member": "Fe", "r²SCAN+rVV10": -0.21, "PBEsol": -0.32, "rev-vdW-DF2": -0.32, "RPBE": -0.3}, {"member": "Ir", "r²SCAN+rVV10": -0.65, "PBEsol": -0.65, "rev-vdW-DF2": -0.64, "RPBE": -0.64}, {"member": "Ni", "note": "Its own record lists doubts.", "r²SCAN+rVV10": -0.32, "PBEsol": -0.36, "rev-vdW-DF2": -0.35, "RPBE": -0.32}, {"member": "Os", "note": "Its own record lists doubts.", "r²SCAN+rVV10": -0.86, "PBEsol": -0.87, "rev-vdW-DF2": -0.84, "RPBE": -0.86}, {"member": "Pd", "note": "Its own record lists doubts.", "r²SCAN+rVV10": -0.05, "PBEsol": -0.1, "rev-vdW-DF2": -0.13, "RPBE": -0.07}, {"member": "Re", "r²SCAN+rVV10": -0.9, "PBEsol": -0.92, "rev-vdW-DF2": -0.91, "RPBE": -0.95}, {"member": "Rh", "r²SCAN+rVV10": -0.37, "PBEsol": -0.41, "rev-vdW-DF2": -0.42, "RPBE": -0.39}, {"member": "Ru", "r²SCAN+rVV10": -0.56, "PBEsol": -0.61, "rev-vdW-DF2": -0.61, "RPBE": -0.59}, {"member": "V", "note": "Its own record lists doubts.", "r²SCAN+rVV10": -0.25, "PBEsol": -0.51, "rev-vdW-DF2": -0.54, "RPBE": -0.48}, {"member": "Zn", "r²SCAN+rVV10": 0.24, "PBEsol": 0.24, "rev-vdW-DF2": 0.24, "RPBE": 0.2, "r²SCAN+rVV10 in VASP": 0.24}], "agreement": {"margin": 0.04, "PBEsol against r²SCAN+rVV10": {"on_each_member's_sign": {"agree": 11, "disagree": 0}, "on_each_pair's_order": {"agree": 46, "disagree": 2, "too_close_to_tell": 7}, "mean_difference": -0.07, "mean_absolute_difference_as_percent_of_the_mean_size": 16.7, "mean_absolute_difference_in_changes_between_members_as_percent_of_their_mean_size": 21.8}, "rev-vdW-DF2 against r²SCAN+rVV10": {"on_each_member's_sign": {"agree": 11, "disagree": 0}, "on_each_pair's_order": {"agree": 47, "disagree": 2, "too_close_to_tell": 6}, "mean_difference": -0.0691, "mean_absolute_difference_as_percent_of_the_mean_size": 17.8, "mean_absolute_difference_in_changes_between_members_as_percent_of_their_mean_size": 24.8}, "RPBE against r²SCAN+rVV10": {"on_each_member's_sign": {"agree": 11, "disagree": 0}, "on_each_pair's_order": {"agree": 48, "disagree": 2, "too_close_to_tell": 5}, "mean_difference": -0.0555, "mean_absolute_difference_as_percent_of_the_mean_size": 13.7, "mean_absolute_difference_in_changes_between_members_as_percent_of_their_mean_size": 18.9}}}]}